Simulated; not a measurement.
{"series": "Diffusion of B along the Σ3 (111)[1-10] symmetric tilt boundary of metals", "what_changes": "the host", "about": "These values are gathered from the members' own records, and the series may have further members that aren't given here. A pair of members is compared in the methods that have both. The methods disagree on it if two put it in opposite orders, each by more than any stated margin, and it's otherwise too close to tell if one is within that margin. Signs are counted likewise. A percentage is null where the mean size is within the margin. Agreement between methods doesn't show that they're right.", "quantities": [{"quantity": "activation energy in the easiest direction, in eV", "methods_and_checks": [{"for": ["Al (fcc)", "Cu (fcc)", "Mo (bcc)", "Rh (fcc)", "W (bcc)", "Ir (fcc)"], "about": "r²SCAN forms and saddles in the DFT code, from a learned potential's search, with the other methods as single points on those structures, scaled to their own lattices. They're at 0 K, with one defect in a small periodic cell. Each activation energy counts from the lowest state in its own cell, so a boundary that binds the mover can have a higher one than the crystal and still carry more. H, B, C, N and O were made to travel only as interstitials. This sort missed its lab check, of activation energies in metals. Differences between guests in one metal were off by 0.41 eV, or 148% of their measured size. Differences between metals' self-diffusion were off by 0.50 eV, or 54% of their measured size. Most guests' measurements are of the triple product, which includes segregation, and were compared with the route's top over the guest in the perfect crystal. The median of three of our higher-energy boundaries stood for a polycrystal. Each was taken in its easiest direction, though a real polycrystal needs the harder ones too."}, {"for": ["Co (fcc)"], "about": "Each activation energy counts from the lowest state in its own cell, so a boundary that binds the mover can have a higher one than the crystal and still carry more. H, B, C, N and O were made to travel only as interstitials. This sort missed its lab check, of activation energies in metals. Differences between guests in one metal were off by 0.41 eV, or 148% of their measured size. Differences between metals' self-diffusion were off by 0.50 eV, or 54% of their measured size. Most guests' measurements are of the triple product, which includes segregation, and were compared with the route's top over the guest in the perfect crystal. The median of three of our higher-energy boundaries stood for a polycrystal. Each was taken in its easiest direction, though a real polycrystal needs the harder ones too."}], "members": [{"member": "Al (fcc)", "r²SCAN": 0.98, "PBEsol": 0.85, "RPBE": 0.81}, {"member": "Co (fcc)"}, {"member": "Cu (fcc)", "r²SCAN": 0.73, "PBEsol": 0.75, "RPBE": 0.69}, {"member": "Mo (bcc)", "r²SCAN": 1.87, "PBEsol": 1.98, "RPBE": 1.75}, {"member": "Rh (fcc)", "r²SCAN": 1.66, "PBEsol": 1.81, "RPBE": 1.59}, {"member": "W (bcc)", "r²SCAN": 2.44, "PBEsol": 2.57, "RPBE": 2.32}, {"member": "Ir (fcc)", "r²SCAN": 1.75, "PBEsol": 1.88, "RPBE": 1.67}]}, {"quantity": "segregation energy of the lowest state, in eV (negative where it's bound)", "methods_and_checks": [{"for": ["Al (fcc)", "Cu (fcc)", "Mo (bcc)", "Rh (fcc)", "W (bcc)", "Ir (fcc)"], "about": "r²SCAN forms and saddles in the DFT code, from a learned potential's search, with the other methods as single points on those structures, scaled to their own lattices. They're at 0 K, with one defect in a small periodic cell. Each activation energy counts from the lowest state in its own cell, so a boundary that binds the mover can have a higher one than the crystal and still carry more. H, B, C, N and O were made to travel only as interstitials. This sort missed its lab check, of activation energies in metals. Differences between guests in one metal were off by 0.41 eV, or 148% of their measured size. Differences between metals' self-diffusion were off by 0.50 eV, or 54% of their measured size. Most guests' measurements are of the triple product, which includes segregation, and were compared with the route's top over the guest in the perfect crystal. The median of three of our higher-energy boundaries stood for a polycrystal. Each was taken in its easiest direction, though a real polycrystal needs the harder ones too."}, {"for": ["Co (fcc)"], "about": "Each activation energy counts from the lowest state in its own cell, so a boundary that binds the mover can have a higher one than the crystal and still carry more. H, B, C, N and O were made to travel only as interstitials. This sort missed its lab check, of activation energies in metals. Differences between guests in one metal were off by 0.41 eV, or 148% of their measured size. Differences between metals' self-diffusion were off by 0.50 eV, or 54% of their measured size. Most guests' measurements are of the triple product, which includes segregation, and were compared with the route's top over the guest in the perfect crystal. The median of three of our higher-energy boundaries stood for a polycrystal. Each was taken in its easiest direction, though a real polycrystal needs the harder ones too."}], "members": [{"member": "Al (fcc)", "r²SCAN": -0.27, "PBEsol": -0.25, "RPBE": -0.25}, {"member": "Co (fcc)"}, {"member": "Cu (fcc)", "r²SCAN": 0.01, "PBEsol": 0.0, "RPBE": 0.01}, {"member": "Mo (bcc)", "r²SCAN": -2.84, "PBEsol": -2.79, "RPBE": -2.52}, {"member": "Rh (fcc)", "r²SCAN": 0.01, "PBEsol": 0.0, "RPBE": 0.0}, {"member": "W (bcc)", "r²SCAN": -3.57, "PBEsol": -3.51, "RPBE": -3.23}, {"member": "Ir (fcc)", "r²SCAN": 0.03, "PBEsol": 0.01, "RPBE": 0.02}]}, {"quantity": "activation energy in the easiest direction less the perfect crystal's, in eV", "methods_and_checks": [{"for": ["Al (fcc)", "Cu (fcc)", "Mo (bcc)", "Rh (fcc)", "W (bcc)", "Ir (fcc)"], "about": "r²SCAN forms and saddles in the DFT code, from a learned potential's search, with the other methods as single points on those structures, scaled to their own lattices. They're at 0 K, with one defect in a small periodic cell. Each activation energy counts from the lowest state in its own cell, so a boundary that binds the mover can have a higher one than the crystal and still carry more. H, B, C, N and O were made to travel only as interstitials. This sort missed its lab check, of activation energies in metals. Differences between guests in one metal were off by 0.41 eV, or 148% of their measured size. Differences between metals' self-diffusion were off by 0.50 eV, or 54% of their measured size. Most guests' measurements are of the triple product, which includes segregation, and were compared with the route's top over the guest in the perfect crystal. The median of three of our higher-energy boundaries stood for a polycrystal. Each was taken in its easiest direction, though a real polycrystal needs the harder ones too."}, {"for": ["Co (fcc)"], "about": "Each activation energy counts from the lowest state in its own cell, so a boundary that binds the mover can have a higher one than the crystal and still carry more. H, B, C, N and O were made to travel only as interstitials. This sort missed its lab check, of activation energies in metals. Differences between guests in one metal were off by 0.41 eV, or 148% of their measured size. Differences between metals' self-diffusion were off by 0.50 eV, or 54% of their measured size. Most guests' measurements are of the triple product, which includes segregation, and were compared with the route's top over the guest in the perfect crystal. The median of three of our higher-energy boundaries stood for a polycrystal. Each was taken in its easiest direction, though a real polycrystal needs the harder ones too."}], "members": [{"member": "Al (fcc)", "r²SCAN": -0.04, "PBEsol": -0.04, "RPBE": -0.03}, {"member": "Co (fcc)"}, {"member": "Cu (fcc)", "r²SCAN": -0.23, "PBEsol": -0.23, "RPBE": -0.19}, {"member": "Mo (bcc)", "r²SCAN": 0.58, "PBEsol": 0.75, "RPBE": 0.54}, {"member": "Rh (fcc)", "r²SCAN": -0.51, "PBEsol": -0.5, "RPBE": -0.45}, {"member": "W (bcc)", "r²SCAN": 0.74, "PBEsol": 0.96, "RPBE": 0.75}, {"member": "Ir (fcc)", "r²SCAN": -0.65, "PBEsol": -0.62, "RPBE": -0.59}]}, {"quantity": "activation energy of that mover's dilute flux in the easiest direction less the perfect crystal's, in eV (with the segregation energy counted)", "methods_and_checks": [{"for": ["Al (fcc)", "Cu (fcc)", "Mo (bcc)", "Rh (fcc)", "W (bcc)", "Ir (fcc)"], "about": "r²SCAN forms and saddles in the DFT code, from a learned potential's search, with the other methods as single points on those structures, scaled to their own lattices. They're at 0 K, with one defect in a small periodic cell. Each activation energy counts from the lowest state in its own cell, so a boundary that binds the mover can have a higher one than the crystal and still carry more. H, B, C, N and O were made to travel only as interstitials. This sort missed its lab check, of activation energies in metals. Differences between guests in one metal were off by 0.41 eV, or 148% of their measured size. Differences between metals' self-diffusion were off by 0.50 eV, or 54% of their measured size. Most guests' measurements are of the triple product, which includes segregation, and were compared with the route's top over the guest in the perfect crystal. The median of three of our higher-energy boundaries stood for a polycrystal. Each was taken in its easiest direction, though a real polycrystal needs the harder ones too."}, {"for": ["Co (fcc)"], "about": "Each activation energy counts from the lowest state in its own cell, so a boundary that binds the mover can have a higher one than the crystal and still carry more. H, B, C, N and O were made to travel only as interstitials. This sort missed its lab check, of activation energies in metals. Differences between guests in one metal were off by 0.41 eV, or 148% of their measured size. Differences between metals' self-diffusion were off by 0.50 eV, or 54% of their measured size. Most guests' measurements are of the triple product, which includes segregation, and were compared with the route's top over the guest in the perfect crystal. The median of three of our higher-energy boundaries stood for a polycrystal. Each was taken in its easiest direction, though a real polycrystal needs the harder ones too."}], "members": [{"member": "Al (fcc)", "r²SCAN": -0.31, "PBEsol": -0.29, "RPBE": -0.29}, {"member": "Co (fcc)"}, {"member": "Cu (fcc)"}, {"member": "Mo (bcc)", "r²SCAN": -2.26, "PBEsol": -2.04, "RPBE": -1.98}, {"member": "Rh (fcc)", "r²SCAN": -0.5, "PBEsol": -0.5, "RPBE": -0.45}, {"member": "W (bcc)", "r²SCAN": -2.83, "PBEsol": -2.54, "RPBE": -2.48}, {"member": "Ir (fcc)", "r²SCAN": -0.62, "PBEsol": -0.61, "RPBE": -0.57}]}]}